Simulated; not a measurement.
{"title": "Diffusion of W through Ta₂C, as an interstitial", "series": ["Guests in Ta₂C, between the sites", "W in conducting carbides, between the sites"], "method": "Plane-wave PAW DFT in our DFT code, in a neutral periodic cell of the ideal crystal, of fixed size, at 0 K, with no zero-point energy or spin–orbit coupling. The learned potential PET-OMat-S 1.0 proposed starting structures, and gives none of the values. r²SCAN relaxed them with quicker settings: a 2×2×2 k-mesh, a smearing of 0.2 eV, coarser grids, larger cores for a host's late metals, and plane waves that fade out around 390 eV. r²SCAN's energies are single points at those structures, on a 6×6×6 mesh (interpolated from a coarser one) with that cutoff at 390 eV and a search for lower electronic and magnetic states, and are extrapolated from a smearing of 0.1 eV to none. PBEsol, RPBE and optB86b-vdW gave single points on the coarse mesh, with spin only where r²SCAN has moments and with those structures stretched to each one's own lattice, and take r²SCAN's correction for the mesh. HSE06 did likewise at r²SCAN's lattice, for r²SCAN's lowest form and highest saddle alone, though a hybrid on so coarse a mesh is unreliable in a conductor. Tantalum has 13 valence electrons.", "search": "The potential found 27 forms and tried 128 paths between them. r²SCAN then made 31 relaxations, screened the saddles that could matter by single points, and made 16 climbing-image elastic bands, from bent starts. No saddle's vibrations were calculated. The search lets the guest push out a host atom that stays near, but adds no other defect to the ideal crystal. This is diffusion through the perfect lattice, while in a real film grain boundaries are often much faster.", "definitions": "The migration barrier is the highest saddle of the lowest path found on which the guest can travel without end, over the defect's lowest form. The highest saddle over the guest's own element is the solution energy plus the barrier. The guest comes from body-centred cubic W. The host's formation energy takes its carbon from diamond. A relaxation volume is by how much the defect would swell the crystal at a fixed shape (which the bulk modulus also assumes), and directions are on the conventional cell's three axes.", "known_errors": "Interstitials' barriers in compounds haven't been checked against measurements. In tests, a final mesh 1.6 times as dense moved 9 barriers by 0.01 eV on average (0.4% of their size, and 0.03 eV at most), and 21 vacancies' formation energies by 0.03 eV on average (1.4% of their size, and 0.13 eV at most). Cells of twice the size moved 14 barriers by 0.09 eV on average (3.0% of their size, and 0.39 eV at most), and 12 vacancies' formation energies by 0.07 eV on average (2.3% of their size, and 0.29 eV at most). VASP in our DFT code's place moved 7 barriers by 0.01 eV on average (0.3% of their size, and 0.02 eV at most), and 4 vacancies' formation energies by 0.01 eV on average (0.3% of their size, and 0.02 eV at most). The search can miss a lower path or form. Of 53 routes that a test searched again, twice as hard and with other potentials, 4 ended with a saddle or a resting form over 0.1 eV lower, and 2 with one that much higher, by up to 23% of the barrier. ", "host": {"name": "Ta₂C", "structure": "anti-CdI₂ type", "space_group": "P-3m1 (164)", "r²SCAN lattice constants, Å": [3.11, 3.11, 4.942], "r²SCAN bulk modulus, GPa": 270, "supercell": "108 sites, at least 11.85 Å from their images", "formation energy, eV per atom": {"r²SCAN": -0.73, "PBEsol": -0.67, "RPBE": -0.66, "optB86b-vdW": -0.66}, "r²SCAN mean Bader charges, e": {"Ta": 1.0, "C": -2.01}, "r²SCAN chemical potentials, in eV from the pure elements'": {"Ta-rich": {"Ta": 0.0, "C": -2.19}, "C-rich": {"Ta": -1.1, "C": 0.0}}}, "values": {"migration barrier, eV": {"r²SCAN": 2.76, "PBEsol": 2.8, "RPBE": 2.72, "optB86b-vdW": 2.69, "HSE06": 3.12}, "solution energy, eV": {"r²SCAN": 8.35, "PBEsol": 7.92, "RPBE": 7.86, "optB86b-vdW": 7.86}, "highest saddle over the guest's own element, eV": {"r²SCAN": 11.11, "PBEsol": 10.72, "RPBE": 10.58, "optB86b-vdW": 10.56}, "directions": "That barrier is for travel within the (0 0 1) plane or any equivalent.", "migration barrier in all three dimensions (an upper bound), eV": {"r²SCAN": 3.54, "PBEsol": 3.39, "RPBE": 3.27, "optB86b-vdW": 3.25}, "agreement": "r²SCAN, PBEsol, RPBE and optB86b-vdW put the migration barrier from 2.69 to 2.80 eV, a spread of 4% of r²SCAN's value."}, "rates": {"about": "Each is log₁₀ of a rate in s⁻¹, as ν exp(−E/kT) with that functional's energy. ν is 2.9 THz, the frequency in a sine-shaped well of the limiting hop's r²SCAN height, length and mass. That leaves out the entropy and the number of equivalent hops, which can add two or more decades, and an error of 0.1 eV is 0.75 decades at 400 °C.", "one interstitial's passages over the highest saddle": {"100 °C": {"r²SCAN": -24.9, "PBEsol": -25.3, "RPBE": -24.2, "optB86b-vdW": -23.9}, "400 °C": {"r²SCAN": -8.2, "PBEsol": -8.5, "RPBE": -7.9, "optB86b-vdW": -7.7}, "800 °C": {"r²SCAN": -0.5, "PBEsol": -0.7, "RPBE": -0.3, "optB86b-vdW": -0.2}}}, "the lowest form, in r²SCAN": {"form": "The guest lies off the sites, 2.17 Å from the nearest.", "guest's nearest atoms' distances, Å": {"C": [2.41, 2.41], "Ta": [2.43, 2.43, 2.43, 2.43, 2.43, 2.43]}, "guest's Bader charge, e": -1.25, "guest's Bader volume, Å³": 18.9, "guest's moment, μB": 0.0, "relaxation volume, Å³": 24.2, "atoms around the guest (x y z from it, Å)": "C 0.00 0.00 2.41; C 0.00 0.00 -2.41; Ta -1.76 -1.01 -1.35; Ta 0.00 -2.03 1.34; Ta 1.76 -1.01 -1.35; Ta -1.76 1.02 1.34; Ta 1.76 1.02 1.34; Ta 0.00 2.03 -1.34"}, "the highest saddle, in r²SCAN": {"on a hop in which": "the guest moves 2.16 Å and an atom of Ta moves 2.08 Å", "guest's nearest atoms' distances, Å": {"C": [2.06, 2.57], "Ta": [2.27, 2.38, 2.52]}, "guest's Bader charge, e": -0.55, "guest's Bader volume, Å³": 17.4, "guest's moment, μB": 0.0, "relaxation volume, Å³": 25.4, "atoms around the guest (x y z from it, Å)": "C 0.49 0.96 1.75; Ta 1.13 -1.95 0.21; Ta -1.25 1.98 0.44; Ta -1.16 -0.10 -2.23; C -0.90 -1.85 1.54; Ta 2.05 1.75 0.43; Ta -2.59 -0.95 0.37; Ta 2.02 -0.11 -2.08; Ta -1.04 -0.08 2.88; C -2.65 0.84 1.68; Ta 0.48 2.53 -2.03; C 0.48 0.79 -3.37"}, "path": {"about": "Energies here are r²SCAN's with the quicker settings, over form A, which is the lowest with the final ones. These hops can be repeated without end, and each round advances the guest by 3.11 Å along [1 0 0] on average.", "forms": {"A": {"energy, eV": 0.0, "form": "The guest lies off the sites, 2.17 Å from the nearest."}, "B": {"energy, eV": 1.23, "form": "The guest is on a site of Ta, 0.34 Å from its centre. An atom of Ta (2.4 Å from the guest) lies off the sites, 2.37 Å from an atom of C."}}, "hops": [{"from": "A", "to": "B", "in which": "the guest moves 2.16 Å and an atom of Ta moves 2.08 Å", "top, eV": 2.79}, {"from": "B", "to": "A", "in which": "the guest moves 2.16 Å and an atom of Ta moves 2.08 Å", "top, eV": 2.79}]}, "run_times": ["r²SCAN relaxation of the perfect supercell, in our DFT code (108 atoms): 64 s on 16 vCPUs (AMD EPYC).", "r²SCAN single points at the full cutoff, on the fine mesh with a search for lower electronic states, and on the coarse mesh, in our DFT code, 5 runs (108 to 109 atoms): 641 to 1,002 s each on 16 vCPUs (AMD EPYC, Intel Xeon).", "single points in PBEsol, RPBE, optB86b-vdW, in our DFT code, 2 runs (108 to 109 atoms): 114 to 538 s each on 8 vCPUs (AMD EPYC).", "relaxations of a reference crystal or molecule in each functional, in our DFT code, 8 runs (1 to 8 atoms): 4 to 23 s each on 8 vCPUs (AMD EPYC).", "a search for forms and paths with the learned potential PET-OMat-S 1.0, which only proposes structures (109 atoms): 1,265 s on 8 vCPUs (AMD EPYC).", "a stretch of the search for the lowest path, which is many r²SCAN relaxations and elastic bands, in our DFT code, 6 runs (109 atoms): 5 to 3,938 s each on 16 vCPUs (AMD EPYC, Intel Xeon).", "single points in HSE06, in our DFT code (109 atoms): 37 s on one H200."]}